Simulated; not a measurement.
{"material": "C2/m Al₂O₃(100) on P4/nmm Bi₂OS₂(001)", "family": "junctions of semiconductors and insulators", "design": {"substrate": "Bi2OS2", "film": "Al2O3 C2/m", "fit": 1}, "method": "One abrupt interface between two stoichiometric slabs in vacuum, at 0 K, with the film strained to the substrate. Indices are on the axes of each space group's standard setting. Each crystal was relaxed beforehand in r²SCAN+rVV10 in VASP. The learned potential PET-MAD ranked its faces and endings, and with D3 chose the arrangement, and but for magnetic metals and some other magnets set the film's thinning and inner displacements and each slab's far face, which DFT holds as they are. r²SCAN+rVV10 in our DFT code (PAW, 480 eV, dipole correction) relaxed up to 6 Å on each side of the interface, and the same atoms of each slab alone, for up to three pairs of endings. The values are those of the pair with the highest work of separation less the cost of its two cuts, which is the potential's less what the bare slabs gain in DFT. Band edges are those of the unstrained bulk crystals in HSE06, plus any spin–orbit shift, lined up by the atoms' potentials in each slab's middle, and followed to the interface along any field there. The spin–orbit shifts of Bi₂OS₂ are HSE06's own, on that build. They're how far the whole zone's edges move, against the mean potential, when the coupling is turned on.", "check_against_measurements": {"summary": "The valence offsets were compared with published measurements on 103 pairs, whatever face was measured, and the conduction offsets on 40, many of them derived from measured gaps. They were 0.91 and 0.93 eV off (root mean square). Half of the valence offsets were within 0.38 eV, but 19 missed by over 1 eV, and the worst by 3.9 eV. Sorted afterwards, those with a face that is said to be made neutral by a partly filled plane, or with a warning of a field, did no better than predicting no change, and those with a gap of over 6 eV were about 1.2 eV off. The work and the dipole are unchecked. About a fifth of the library was added after this comparison: most of its magnets, ordered alloys and semimetals, every crystal of over 24 atoms, and those with Pr, Nd or a noble gas.", "properties": {"valence offset": {"bar": "missed, with a mean error in a change of 0.92 eV, against a bar of 0.35 and 1.76 for predicting no change", "least_change_taken_as_resolved": "0.95 eV"}, "conduction offset": {"bar": "missed, with a mean error in a change of 0.70 eV, against a bar of 0.35 and 1.42 for predicting no change", "least_change_taken_as_resolved": "0.95 eV"}}}, "known_limit": "Our DFT code often warns that a k-mesh, which is shifted off Γ, lacks the crystal's symmetry. For 107 bulk crystals with that warning, the HSE06 gaps were within 0.1 eV of VASP's. Its effect on the slabs is untested.", "warnings": ["Nothing tests how far the two crystals would react in time, or whether this interface could be grown. Other faces, endings or oxygen contents can give very different values."], "caution": "Some of these results are doubtful; see the notes after them.", "substrate": {"formula": "Bi2OS2", "space_group": "P4/nmm", "lattice_lengths_A": [3.951, 3.951, 13.92], "face": "(001)", "cells_in_the_ending": 1, "outer_planes_before_relaxing": "S, Bi at 0.4 Å, S at 2.9 Å", "on_the_relaxed_bare_face": "each element's outermost atom lies at a depth of 0.0 Å for S, 0.3 Å for Bi and 5.4 Å for O", "hse06_gap_eV": 0.66, "r2scan_rvv10_gap_without_spin_orbit_coupling_eV": 1.16, "spin_orbit_coupling_included": true, "bare_ionisation_energy_eV": 5.41, "bare_electron_affinity_eV": 4.74}, "film": {"formula": "Al2O3", "space_group": "C2/m", "lattice_lengths_A": [11.754, 2.903, 5.61], "face": "(100)", "cells_in_the_ending": 1, "outer_planes_before_relaxing": "AlO₂, Al at 0.9 Å, O₂ at 2.0 Å", "on_the_relaxed_bare_face": "each element's outermost atom lies at a depth of 0.0 Å for O and 0.3 Å for Al", "note": "The lattice lengths are the unstrained crystal's, and the bare levels the strained film's.", "hse06_gap_eV": 6.64, "r2scan_rvv10_gap_without_spin_orbit_coupling_eV": 5.57, "spin_orbit_coupling_included": false, "bare_ionisation_energy_eV": 8.01, "bare_electron_affinity_eV": 1.38}, "fit": "2 cells of Al₂O₃(100) on 2 of Bi₂OS₂(001), with [010] along [110], in 31.2 Å² and 120 atoms; the film is strained by −0.4% and −3.8% in the plane and +2.1% along its normal", "values": {"valence_offset_eV": -2.45, "conduction_offset_eV": 3.53, "work_of_separation_J_per_m2": 0.46, "shortest_distance_across_A": 2.84, "interface_dipole_eV": 0.16, "alignment": "straddling (type I), with the lower conduction edge in Bi₂OS₂ and the higher valence edge in Bi₂OS₂"}, "standard_errors": {}, "definitions": {"valence_offset_eV": "The film's valence edge less the substrate's.", "conduction_offset_eV": "The film's conduction edge less the substrate's.", "work_of_separation_J_per_m2": "The energy to part the interface into two relaxed slabs, with the film still strained.", "shortest_distance_across_A": "The shortest distance between an atom of the substrate and one of the film.", "interface_dipole_eV": "How far joining raises the film's levels against the substrate's, from where a common vacuum level puts them."}, "search": ["the learned potential PET-MAD, with D3's dispersion, relaxed 32 placings, and has a work of separation of 0.46 J/m² for this one", "Bi₂OS₂ ends, before relaxing and in one cell of its face, in S, Bi at 0.4 Å, S at 2.9 Å", "Al₂O₃ ends, before relaxing and in one cell of its face, in AlO₂, Al at 0.9 Å, O₂ at 2.0 Å"], "other_endings": [], "bonding": "shortest distance across 2.84 Å (Al–S, the film's atom first); contacts within 1.17 times their covalent radii and 0.7 Å of both atoms' shortest: none", "structure": {"cell_A": [[3.951, 3.951, 0.0], [-3.951, 3.951, 0.0], [0.0, 0.0, 64.0]], "symbols": "S Bi S Bi O O Bi S Bi S S Bi S Bi O O Bi S Bi S S Bi S Bi O O Bi S Bi S S Bi S Bi O O Bi S Bi S O O Al Al O O Al Al O O O O Al Al O O Al Al O O O O Al Al O O Al Al O O O O Al Al O O Al Al O O O O Al Al O O Al Al O O O O Al Al O O Al Al O O O O Al Al O O Al Al O O O O Al Al O O Al Al O O", "substrate_atoms": 40, "positions_from_the_learned_potential_A": [[0.0, 1.98, 7.6], [-1.98, 3.95, 7.94], [-1.97, 3.95, 10.43], [0.0, 1.98, 11.76], [0.0, 0.0, 13.02], [1.98, 1.98, 13.02], [-1.98, 3.95, 14.27], [0.0, 1.98, 15.62], [0.0, 1.98, 18.13], [-1.98, 3.95, 18.49], [0.0, 1.98, 21.47], [-1.98, 3.95, 21.83], [-1.98, 3.95, 24.33], [0.0, 1.98, 25.68], [0.0, 0.0, 26.94], [1.98, 1.98, 26.94], [-1.98, 3.95, 28.19], [0.01, 1.97, 29.47], [-0.03, 2.04, 31.93], [-1.97, 3.9, 32.01], [0.0, 5.93, 7.6], [1.97, 3.95, 7.94], [1.98, 3.95, 10.43], [0.0, 5.93, 11.76], [0.0, 3.95, 13.02], [1.98, 5.93, 13.02], [1.98, 3.95, 14.27], [0.0, 5.93, 15.62], [0.0, 5.93, 18.13], [1.98, 3.95, 18.49], [0.0, 5.93, 21.47], [1.98, 3.95, 21.83], [1.98, 3.95, 24.33], [0.0, 5.93, 25.68], [0.0, 3.95, 26.94], [1.98, 5.93, 26.94], [1.98, 3.95, 28.19], [-0.0, 5.92, 29.53], [0.01, 5.98, 32.03], [1.99, 3.91, 32.3], [-0.15, 2.05, 56.4], [-1.88, 3.79, 56.38], [-0.03, 3.91, 56.13], [-3.0, 4.9, 55.54], [1.93, 1.95, 54.47], [-0.01, 3.89, 54.31], [-1.02, 2.92, 53.29], [-1.96, 5.84, 52.58], [-2.11, 4.01, 52.48], [0.06, 1.85, 52.38], [1.88, 2.0, 50.61], [2.06, 5.78, 50.48], [-0.06, 1.97, 50.43], [-1.0, 4.89, 49.64], [-2.02, 3.94, 48.61], [0.03, 1.87, 48.56], [0.98, 2.9, 47.53], [-1.94, 3.84, 46.74], [-0.1, 3.98, 46.7], [0.07, 7.77, 46.56], [-2.05, 3.96, 44.79], [0.1, 1.81, 44.65], [1.93, 1.95, 44.61], [-0.99, 2.9, 43.82], [-0.03, 3.92, 42.79], [-1.93, 5.81, 42.74], [-2.96, 4.86, 41.71], [0.05, 3.83, 40.92], [-0.09, 1.99, 40.87], [-1.89, 3.8, 40.74], [-0.07, 3.95, 38.97], [0.11, 7.71, 38.86], [-2.01, 3.91, 38.79], [1.02, 2.89, 38.05], [-0.01, 1.92, 37.05], [-1.94, 3.85, 36.9], [1.01, 6.83, 35.85], [0.01, 1.89, 35.26], [3.87, 3.99, 34.98], [2.11, 5.75, 34.96], [1.83, 4.03, 56.4], [0.09, 5.77, 56.38], [1.95, 5.88, 56.13], [-1.02, 6.88, 55.54], [3.91, 3.93, 54.47], [1.97, 5.86, 54.31], [0.96, 4.9, 53.29], [0.02, 7.81, 52.58], [-0.13, 5.99, 52.48], [2.03, 3.82, 52.38], [3.86, 3.98, 50.61], [0.08, 3.8, 50.48], [1.91, 3.94, 50.43], [0.97, 6.87, 49.64], [-0.05, 5.91, 48.61], [2.0, 3.85, 48.56], [2.95, 4.87, 47.53], [0.04, 5.82, 46.74], [1.87, 5.96, 46.7], [-1.9, 5.79, 46.56], [-0.08, 5.94, 44.79], [2.07, 3.79, 44.65], [3.9, 3.93, 44.61], [0.99, 4.88, 43.82], [1.94, 5.9, 42.79], [0.04, 7.78, 42.74], [-0.98, 6.83, 41.71], [2.03, 5.8, 40.92], [1.89, 3.97, 40.87], [0.09, 5.77, 40.74], [1.91, 5.92, 38.97], [-1.86, 5.74, 38.86], [-0.03, 5.89, 38.78], [2.97, 4.84, 38.05], [1.97, 3.89, 37.0], [0.03, 5.82, 36.88], [-0.97, 4.85, 35.84], [1.99, 3.87, 35.11], [1.87, 1.99, 34.98], [0.11, 3.75, 34.95]], "relaxed_positions_A": [[0.0, 1.98, 7.6], [-1.98, 3.95, 7.94], [-1.97, 3.95, 10.43], [0.0, 1.98, 11.76], [0.0, 0.0, 13.02], [1.98, 1.98, 13.02], [-1.98, 3.95, 14.27], [0.0, 1.98, 15.62], [0.0, 1.98, 18.13], [-1.98, 3.95, 18.49], [0.0, 1.98, 21.47], [-1.98, 3.95, 21.83], [-1.98, 3.95, 24.33], [0.0, 1.98, 25.68], [0.0, 0.0, 26.94], [1.98, 1.98, 26.94], [-1.98, 3.95, 28.19], [0.0, 1.98, 29.48], [-0.03, 2.04, 31.94], [-1.97, 3.91, 32.1], [0.0, 5.93, 7.6], [1.97, 3.95, 7.94], [1.98, 3.95, 10.43], [0.0, 5.93, 11.76], [0.0, 3.95, 13.02], [1.98, 5.93, 13.02], [1.98, 3.95, 14.27], [0.0, 5.93, 15.62], [0.0, 5.93, 18.13], [1.98, 3.95, 18.49], [0.0, 5.93, 21.47], [1.98, 3.95, 21.83], [1.98, 3.95, 24.33], [0.0, 5.93, 25.68], [0.0, 3.95, 26.94], [1.98, 5.93, 26.94], [1.98, 3.95, 28.19], [-0.0, 5.93, 29.54], [0.0, 5.97, 32.03], [1.99, 3.91, 32.3], [-0.15, 2.06, 56.43], [-1.89, 3.79, 56.41], [-0.03, 3.91, 56.16], [-3.0, 4.91, 55.57], [1.93, 1.95, 54.51], [-0.01, 3.89, 54.34], [-1.02, 2.93, 53.33], [-1.96, 5.84, 52.62], [-2.11, 4.01, 52.52], [0.05, 1.85, 52.41], [1.88, 2.0, 50.64], [2.05, 5.78, 50.51], [-0.07, 1.97, 50.46], [-1.01, 4.9, 49.68], [-2.03, 3.94, 48.65], [0.02, 1.88, 48.59], [0.97, 2.9, 47.56], [-1.94, 3.85, 46.78], [-0.11, 3.99, 46.73], [0.07, 7.77, 46.6], [-2.06, 3.96, 44.82], [0.09, 1.82, 44.69], [1.93, 1.96, 44.64], [-0.99, 2.91, 43.86], [-0.04, 3.93, 42.83], [-1.94, 5.81, 42.77], [-2.96, 4.86, 41.74], [0.05, 3.83, 40.96], [-0.09, 2.0, 40.91], [-1.89, 3.8, 40.78], [-0.07, 3.96, 38.99], [0.11, 7.72, 38.88], [-2.01, 3.92, 38.8], [1.02, 2.89, 38.07], [-0.01, 1.92, 37.07], [-1.94, 3.85, 36.92], [1.01, 6.83, 35.86], [0.01, 1.89, 35.28], [3.86, 3.99, 35.01], [2.11, 5.74, 34.98], [1.82, 4.03, 56.43], [0.09, 5.77, 56.41], [1.95, 5.89, 56.16], [-1.03, 6.88, 55.57], [3.9, 3.93, 54.51], [1.97, 5.86, 54.34], [0.95, 4.9, 53.33], [0.01, 7.82, 52.62], [-0.13, 5.99, 52.52], [2.03, 3.83, 52.41], [3.85, 3.98, 50.64], [0.08, 3.81, 50.51], [1.91, 3.95, 50.46], [0.97, 6.87, 49.68], [-0.05, 5.92, 48.65], [2.0, 3.85, 48.59], [2.95, 4.88, 47.56], [0.03, 5.82, 46.78], [1.87, 5.96, 46.73], [-1.91, 5.79, 46.6], [-0.08, 5.94, 44.82], [2.07, 3.79, 44.69], [3.9, 3.93, 44.64], [0.99, 4.88, 43.86], [1.94, 5.9, 42.83], [0.04, 7.79, 42.77], [-0.99, 6.83, 41.74], [2.03, 5.81, 40.96], [1.88, 3.97, 40.91], [0.08, 5.78, 40.78], [1.9, 5.93, 38.99], [-1.86, 5.75, 38.88], [-0.03, 5.89, 38.8], [2.97, 4.84, 38.07], [1.97, 3.89, 37.02], [0.03, 5.82, 36.91], [-0.97, 4.85, 35.86], [1.99, 3.87, 35.14], [1.87, 2.0, 35.01], [0.12, 3.75, 34.98]], "largest_force_eV_per_A": 0.048}, "notes_on_the_results": {"warnings": ["The comparison with measurements had no search of the whole zone, and took every spin–orbit shift from r²SCAN, so it doesn't test how the edges of Bi₂OS₂ are found here."]}, "run_times": ["structure search with the learned potential PET-MAD and D3 (120 atoms): 197 s on 16 vCPUs (Intel Xeon).", "r²SCAN+rVV10 potentials and edges of a bulk crystal in our DFT code, 2 runs (10 atoms): 5 s each on 16 vCPUs (AMD EPYC, Intel Xeon).", "HSE06 band edges of a bulk crystal in our DFT code, 2 runs (10 atoms): 9 to 27 s each on 16 vCPUs (AMD EPYC, Intel Xeon).", "r²SCAN+rVV10 relaxation of a slab in our DFT code, 3 runs (40 to 120 atoms): 33 to 392 s each on 16 vCPUs (Intel Xeon).", "r²SCAN+rVV10 single point of a slab in our DFT code, 3 runs (40 to 120 atoms): 17 to 112 s each on 16 vCPUs (Intel Xeon).", "HSE06 band edges of Bi₂OS₂, at listed points and over the zone, in our DFT code (10 atoms): 23 s on 16 vCPUs (Intel Xeon).", "HSE06 band edges of Bi₂OS₂ over the zone, without and with spin–orbit coupling, each started from r²SCAN, in our DFT code (10 atoms): 63 s on 16 vCPUs (Intel Xeon).", "HSE06 band edges of Al₂O₃, at listed points and over the zone, in our DFT code (10 atoms): 12 s on 16 vCPUs (Intel Xeon)."]}